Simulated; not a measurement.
{"material": "Pmc2₁ InGaN₂(010) [wurtzite (10-10)] on I4/mmm Tb₂O₂Te(101)", "family": "junctions of semiconductors and insulators", "design": {"substrate": "Tb2O2Te", "film": "InGaN2", "fit": 1}, "method": "One abrupt interface between two stoichiometric slabs in vacuum, at 0 K, with the film strained to the substrate. Indices are on the axes of each space group's standard setting. Each crystal was relaxed beforehand in r²SCAN+rVV10 in VASP. The learned potential PET-MAD ranked its faces and endings, and with D3 chose the arrangement, and but for magnetic metals and some other magnets set the film's thinning and inner displacements and each slab's far face, which DFT holds as they are. r²SCAN+rVV10 in our DFT code (PAW, 480 eV, dipole correction) relaxed up to 6 Å on each side of the interface, and the same atoms of each slab alone, for up to three pairs of endings. The values are those of the pair with the highest work of separation less the cost of its two cuts, which is the potential's less what the bare slabs gain in DFT. Band edges are those of the unstrained bulk crystals in HSE06, plus any spin–orbit shift from r²SCAN in VASP, lined up by the atoms' potentials in each slab's middle, and followed to the interface along any field there.", "check_against_measurements": {"summary": "The valence offsets were compared with published measurements on 103 pairs, whatever face was measured, and the conduction offsets on 40, many of them derived from measured gaps. They were 0.91 and 0.93 eV off (root mean square). Half of the valence offsets were within 0.38 eV, but 19 missed by over 1 eV, and the worst by 3.9 eV. Sorted afterwards, those with a face that is said to be made neutral by a partly filled plane, or with a warning of a field, did no better than predicting no change, and those with a gap of over 6 eV were about 1.2 eV off. The work and the dipole are unchecked. About a fifth of the library was added after this comparison: most of its magnets, ordered alloys and semimetals, every crystal of over 24 atoms, and those with Pr, Nd or a noble gas.", "properties": {"valence offset": {"bar": "missed, with a mean error in a change of 0.92 eV, against a bar of 0.35 and 1.76 for predicting no change", "least_change_taken_as_resolved": "0.95 eV"}, "conduction offset": {"bar": "missed, with a mean error in a change of 0.70 eV, against a bar of 0.35 and 1.42 for predicting no change", "least_change_taken_as_resolved": "0.95 eV"}}}, "known_limit": "Where our DFT code holds a lanthanide's 4f shell in the core, it uses pslibrary's PAW files with an added f projector. That projector was set by agreement with VASP, so a repeat in VASP isn't wholly independent.", "warnings": ["Under this face, InGaN₂'s ordered cell has planes with unlike shares of In and Ga, where a random alloy's are alike. So its bare levels and the values belong to this ordering and ending, and needn't be the alloy's.", "The 4f electrons of Tb are held in the core, as for a trivalent atom, by pslibrary's PAW files with an added f projector that was set by agreement with VASP.", "InGaN₂ is a small ordered cell, which stands for a crystal whose mixed atoms are usually disordered. Its gap and band edges may differ from a random one's by a few tenths of an eV.", "Nothing tests how far the two crystals would react in time, or whether this interface could be grown. Other faces, endings or oxygen contents can give very different values."], "caution": "Some of these results are doubtful; see the notes after them.", "substrate": {"formula": "Tb2O2Te", "space_group": "I4/mmm", "lattice_lengths_A": [3.917, 3.917, 12.436], "face": "(101)", "cells_in_the_ending": 1, "outer_planes_before_relaxing": "Tb, O at 0.3 Å, Te at 1.3 Å, O at 2.2 Å", "on_the_relaxed_bare_face": "each element's outermost atom lies at a depth of 0.0 Å for Tb, 0.0 Å for O and 1.0 Å for Te", "hse06_gap_eV": 1.76, "r2scan_rvv10_gap_without_spin_orbit_coupling_eV": 1.54, "spin_orbit_coupling_included": true, "bare_ionisation_energy_eV": 3.24, "bare_electron_affinity_eV": 1.47}, "film": {"formula": "InGaN2", "space_group": "Pmc2_1", "lattice_lengths_A": [3.341, 5.848, 5.45], "face": "(010)", "cells_in_the_ending": 1, "outer_planes_before_relaxing": "InN, GaN at 1.0 Å, GaN at 2.8 Å", "on_the_relaxed_bare_face": "each element's outermost atom lies at a depth of 0.0 Å for N, 0.2 Å for In and 0.7 Å for Ga", "note": "The lattice lengths are the unstrained crystal's, and the bare levels the strained film's.", "hse06_gap_eV": 1.59, "r2scan_rvv10_gap_without_spin_orbit_coupling_eV": 0.82, "spin_orbit_coupling_included": true, "bare_ionisation_energy_eV": 5.89, "bare_electron_affinity_eV": 4.3}, "fit": "4 cells of InGaN₂(010) on 3 of Tb₂O₂Te(101), with [100] along [1-1-1], in 76.6 Å² and 218 atoms; the film is strained by +3.3% and +1.9% in the plane and −1.7% along its normal", "values": {"valence_offset_eV": -1.26, "conduction_offset_eV": -1.43, "work_of_separation_J_per_m2": 1.36, "shortest_distance_across_A": 2.17, "interface_dipole_eV": 1.39, "alignment": "staggered (type II), with the lower conduction edge in InGaN₂ and the higher valence edge in Tb₂O₂Te"}, "standard_errors": {"work_of_separation_J_per_m2": 0.04, "valence_offset_eV": 0.2, "conduction_offset_eV": 0.2, "interface_dipole_eV": 0.32, "shortest_distance_across_A": 0.11}, "definitions": {"valence_offset_eV": "The film's valence edge less the substrate's.", "conduction_offset_eV": "The film's conduction edge less the substrate's.", "work_of_separation_J_per_m2": "The energy to part the interface into two relaxed slabs, with the film still strained.", "shortest_distance_across_A": "The shortest distance between an atom of the substrate and one of the film.", "interface_dipole_eV": "How far joining raises the film's levels against the substrate's, from where a common vacuum level puts them.", "standard_errors": "Rough allowances for tied endings, a field in a slab, charge in r²SCAN's bands or a semimetal's gap on the k-mesh. They aren't statistical, and leave out the method's own error."}, "search": ["the learned potential PET-MAD, with D3's dispersion, relaxed 32 placings of 2 pairs of endings, and has a work of separation of 1.29 J/m² for this one", "Tb₂O₂Te ends, before relaxing and in one cell of its face, in Tb, O at 0.3 Å, Te at 1.3 Å, O at 2.2 Å", "InGaN₂ ends, before relaxing and in one cell of its face, in InN, GaN at 1.0 Å, GaN at 2.8 Å", "InGaN₂'s indices are on its ordered cell's axes, and its (010) is the (10-10) face of its parent wurtzite", "the potential has no spin, and was given Y in place of Tb"], "other_endings": ["in the same DFT with InGaN₂ ending in GaN, InN at 1.0 Å, which ranks 0.06 J/m² behind: valence offset −1.29 eV, conduction offset −1.46 eV, dipole +1.90 eV and work of separation 1.28 J/m², with a bare ionisation energy of 6.43 eV for InGaN₂ and Ga–O nearest across (its joined cell's furthest atom, of O, moved 0.77 Å; less sure, for charge in r²SCAN's own bands)", "another pair of endings ties with the first, in this ranking or in the potential's alone, so its values could have come first"], "bonding": "shortest distance across 2.17 Å (In–O, the film's atom first); contacts within 1.17 times their covalent radii and 0.7 Å of both atoms' shortest: In–O 2.6 per nm² at 2.17–2.20 Å, N–Tb 6.5 per nm² at 2.38–2.71 Å, Ga–Tb 3.9 per nm² at 2.93–3.41 Å, In–Te 2.6 per nm² at 2.93 Å, In–Tb 1.3 per nm² at 3.05 Å", "structure": {"cell_A": [[1.959, 6.519, 0.0], [-11.751, 0.0, 0.0], [0.0, 0.0, 57.6]], "symbols": "Tb O Te O Tb Tb O Te O Tb Tb O Te O Tb Tb O Te O Tb Tb O Te O Tb Tb O Te O Tb Tb O Te O Tb Tb O Te O Tb Tb O Te O Tb Tb O Te O Tb Tb O Te O Tb Tb O Te O Tb Tb O Te O Tb Tb O Te O Tb Tb O Te O Tb Tb O Te O Tb Tb O Te O Tb Tb O Te O Tb In N Ga N N Ga N In In N Ga N N Ga N In In N Ga N N Ga N In In N Ga N N Ga N In In N Ga N N Ga N In In N Ga N N Ga N In In N Ga N N Ga N In In N Ga N N Ga N In In N Ga N N Ga N In In N Ga N N Ga N In In N Ga N N Ga N In In N Ga N N Ga N In In N Ga N N Ga N In In N Ga N N Ga N In In N Ga N N Ga N In In N Ga N N Ga N In", "substrate_atoms": 90, "positions_from_the_learned_potential_A": [[-7.83, 1.57, 7.05], [-5.88, 2.53, 7.05], [-7.84, 5.76, 8.02], [-7.83, 2.28, 9.02], [-5.88, 3.33, 9.21], [-7.83, 0.65, 10.55], [-5.88, 1.74, 10.83], [-7.83, 4.71, 11.75], [-7.83, 1.15, 12.68], [-5.88, 2.2, 13.01], [-5.88, 6.04, 14.22], [-5.88, 0.56, 14.55], [-7.83, 3.53, 15.49], [-5.88, 6.5, 16.42], [-5.88, 1.02, 16.75], [-5.88, 4.86, 17.96], [-7.83, 5.91, 18.29], [-7.83, 2.35, 19.22], [-5.88, 5.32, 20.16], [-7.83, 6.36, 20.49], [-5.88, 3.68, 21.69], [-7.83, 4.73, 22.02], [-7.81, 1.18, 22.92], [-5.85, 4.18, 23.9], [-7.85, 5.31, 24.11], [-5.97, 2.74, 25.64], [-7.86, 3.76, 25.6], [-7.66, 0.19, 26.65], [-6.2, 3.63, 27.76], [-8.26, 4.46, 27.66], [-3.92, 1.57, 7.05], [-1.96, 2.53, 7.05], [-3.92, 5.76, 8.02], [-3.92, 2.28, 9.02], [-1.96, 3.33, 9.21], [-3.92, 0.65, 10.55], [-1.96, 1.74, 10.83], [-3.92, 4.71, 11.75], [-3.92, 1.15, 12.68], [-1.96, 2.2, 13.01], [-1.96, 6.04, 14.22], [-1.96, 0.56, 14.55], [-3.92, 3.53, 15.49], [-1.96, 6.5, 16.42], [-1.96, 1.02, 16.75], [-1.96, 4.86, 17.96], [-3.92, 5.91, 18.29], [-3.92, 2.35, 19.22], [-1.96, 5.32, 20.16], [-3.92, 6.36, 20.49], [-1.96, 3.68, 21.69], [-3.92, 4.73, 22.02], [-3.93, 1.14, 23.13], [-1.98, 4.08, 23.92], [-3.9, 5.16, 24.21], [-2.0, 2.5, 25.54], [-3.94, 3.59, 25.86], [-1.64, 6.35, 26.94], [-1.97, 2.95, 27.83], [-3.89, 4.28, 27.95], [0.0, 1.57, 7.05], [-9.79, 2.53, 7.05], [-0.0, 5.76, 8.02], [0.0, 2.28, 9.02], [-9.79, 3.33, 9.21], [0.0, 0.65, 10.55], [-9.79, 1.74, 10.83], [0.0, 4.71, 11.75], [0.0, 1.15, 12.68], [-9.79, 2.2, 13.01], [-9.79, 6.04, 14.22], [-9.79, 0.56, 14.55], [0.0, 3.53, 15.49], [-9.79, 6.5, 16.42], [-9.79, 1.02, 16.75], [-9.79, 4.86, 17.96], [-0.0, 5.91, 18.29], [0.0, 2.35, 19.22], [-9.79, 5.32, 20.16], [0.0, 6.36, 20.49], [-9.79, 3.68, 21.69], [-0.0, 4.73, 22.02], [0.0, 1.21, 22.81], [-9.79, 4.18, 23.82], [-0.01, 5.11, 24.27], [-9.68, 2.46, 25.21], [0.06, 3.38, 25.71], [-11.69, 0.17, 26.35], [-9.44, 2.78, 27.35], [0.35, 3.05, 27.92], [-9.38, 4.47, 50.34], [-7.43, 3.88, 50.55], [-6.4, 5.34, 49.79], [-4.5, 4.77, 49.61], [-7.2, 5.59, 47.93], [-9.09, 6.16, 47.78], [-4.79, 3.08, 46.97], [-6.91, 3.72, 46.92], [-9.58, 4.53, 44.89], [-7.46, 3.89, 44.82], [-6.4, 5.35, 43.95], [-4.5, 4.77, 43.87], [-7.2, 5.59, 42.18], [-9.1, 6.16, 42.1], [-4.77, 3.07, 41.23], [-6.89, 3.72, 41.16], [-9.58, 4.53, 39.15], [-7.46, 3.89, 39.08], [-6.4, 5.35, 38.2], [-4.5, 4.77, 38.12], [-7.2, 5.59, 36.43], [-9.1, 6.16, 36.35], [-4.77, 3.07, 35.48], [-6.89, 3.72, 35.41], [-9.56, 4.55, 33.41], [-7.46, 3.88, 33.29], [-6.44, 5.36, 32.45], [-4.55, 4.78, 32.52], [-7.23, 5.55, 30.51], [-9.19, 6.23, 30.46], [-4.46, 3.05, 29.92], [-6.51, 3.54, 29.96], [-3.02, 6.1, 50.34], [-1.06, 5.51, 50.55], [-1.99, 0.46, 49.79], [1.87, 6.4, 49.61], [-2.8, 0.7, 47.93], [-4.68, 1.27, 47.78], [-10.17, 4.71, 46.97], [-0.54, 5.35, 46.92], [-3.21, 6.16, 44.89], [-1.1, 5.52, 44.82], [-2.0, 0.46, 43.95], [1.86, 6.4, 43.87], [-2.79, 0.7, 42.18], [-4.69, 1.27, 42.1], [-10.16, 4.7, 41.23], [-0.52, 5.35, 41.16], [-3.21, 6.16, 39.15], [-1.1, 5.52, 39.08], [-2.0, 0.46, 38.2], [1.86, 6.4, 38.12], [-2.79, 0.7, 36.43], [-4.69, 1.27, 36.35], [-10.16, 4.7, 35.48], [-0.52, 5.35, 35.41], [-3.2, 6.18, 33.45], [-1.09, 5.54, 33.36], [-1.96, 0.44, 32.51], [1.88, 6.38, 32.32], [-2.82, 0.65, 30.77], [-4.7, 1.17, 30.59], [-10.21, 4.65, 29.53], [-0.55, 5.47, 29.6], [-10.36, 1.21, 50.34], [-8.41, 0.62, 50.55], [-7.38, 2.08, 49.79], [-5.48, 1.51, 49.61], [-8.18, 2.33, 47.93], [-10.06, 2.9, 47.78], [-3.81, 6.34, 46.97], [-7.89, 0.46, 46.92], [-10.56, 1.27, 44.89], [-8.44, 0.63, 44.82], [-7.38, 2.09, 43.95], [-5.48, 1.51, 43.87], [-8.18, 2.33, 42.18], [-10.08, 2.9, 42.1], [-3.79, 6.33, 41.23], [-7.86, 0.46, 41.16], [-10.56, 1.27, 39.15], [-8.44, 0.63, 39.08], [-7.38, 2.09, 38.2], [-5.48, 1.51, 38.12], [-8.18, 2.33, 36.43], [-10.08, 2.9, 36.35], [-3.79, 6.33, 35.48], [-7.86, 0.46, 35.41], [-10.59, 1.27, 33.39], [-8.48, 0.62, 33.31], [-7.4, 2.04, 32.47], [-5.5, 1.49, 32.37], [-8.15, 2.29, 30.61], [-10.08, 2.91, 30.6], [-3.79, 6.19, 29.76], [-7.77, 0.41, 29.58], [-3.99, 2.84, 50.34], [-2.04, 2.25, 50.55], [-1.01, 3.71, 49.79], [0.89, 3.14, 49.61], [-1.82, 3.96, 47.93], [-3.7, 4.53, 47.78], [-11.15, 1.45, 46.97], [-1.52, 2.09, 46.92], [-4.19, 2.9, 44.89], [-2.08, 2.26, 44.82], [-1.02, 3.72, 43.95], [0.88, 3.14, 43.87], [-1.81, 3.96, 42.18], [-3.71, 4.53, 42.1], [-11.14, 1.44, 41.23], [-1.5, 2.09, 41.16], [-4.19, 2.9, 39.15], [-2.08, 2.26, 39.08], [-1.02, 3.72, 38.2], [0.88, 3.14, 38.12], [-1.81, 3.96, 36.43], [-3.71, 4.53, 36.35], [-11.14, 1.44, 35.48], [-1.5, 2.09, 35.41], [-4.2, 2.86, 33.42], [-2.05, 2.27, 33.32], [-0.95, 3.75, 32.5], [0.93, 3.16, 32.39], [-1.74, 4.08, 30.76], [-3.63, 4.59, 30.87], [0.45, 1.57, 29.73], [-1.72, 2.16, 29.85]], "relaxed_positions_A": [[-7.83, 1.57, 7.05], [-5.88, 2.53, 7.05], [-7.84, 5.76, 8.02], [-7.83, 2.28, 9.02], [-5.88, 3.33, 9.21], [-7.83, 0.65, 10.55], [-5.88, 1.74, 10.83], [-7.83, 4.71, 11.75], [-7.83, 1.15, 12.68], [-5.88, 2.2, 13.01], [-5.88, 6.04, 14.22], [-5.88, 0.56, 14.55], [-7.83, 3.53, 15.49], [-5.88, 6.5, 16.42], [-5.88, 1.02, 16.75], [-5.88, 4.86, 17.96], [-7.83, 5.91, 18.29], [-7.83, 2.35, 19.22], [-5.88, 5.32, 20.16], [-7.83, 6.36, 20.49], [-5.88, 3.68, 21.69], [-7.83, 4.73, 22.02], [-7.78, 1.18, 22.95], [-5.86, 4.18, 23.91], [-7.85, 5.33, 24.13], [-5.97, 2.74, 25.65], [-7.87, 3.78, 25.65], [-7.67, 0.19, 26.67], [-6.2, 3.59, 27.82], [-8.26, 4.49, 27.72], [-3.92, 1.57, 7.05], [-1.96, 2.53, 7.05], [-3.92, 5.76, 8.02], [-3.92, 2.28, 9.02], [-1.96, 3.33, 9.21], [-3.92, 0.65, 10.55], [-1.96, 1.74, 10.83], [-3.92, 4.71, 11.75], [-3.92, 1.15, 12.68], [-1.96, 2.2, 13.01], [-1.96, 6.04, 14.22], [-1.96, 0.56, 14.55], [-3.92, 3.53, 15.49], [-1.96, 6.5, 16.42], [-1.96, 1.02, 16.75], [-1.96, 4.86, 17.96], [-3.92, 5.91, 18.29], [-3.92, 2.35, 19.22], [-1.96, 5.32, 20.16], [-3.92, 6.36, 20.49], [-1.96, 3.68, 21.69], [-3.92, 4.73, 22.02], [-3.94, 1.13, 23.25], [-1.98, 4.08, 23.94], [-3.9, 5.17, 24.23], [-2.0, 2.5, 25.58], [-3.95, 3.6, 25.9], [-1.63, 6.31, 27.04], [-2.0, 2.91, 27.87], [-3.89, 4.25, 28.01], [0.0, 1.57, 7.05], [-9.79, 2.53, 7.05], [-0.0, 5.76, 8.02], [0.0, 2.28, 9.02], [-9.79, 3.33, 9.21], [0.0, 0.65, 10.55], [-9.79, 1.74, 10.83], [0.0, 4.71, 11.75], [0.0, 1.15, 12.68], [-9.79, 2.2, 13.01], [-9.79, 6.04, 14.22], [-9.79, 0.56, 14.55], [0.0, 3.53, 15.49], [-9.79, 6.5, 16.42], [-9.79, 1.02, 16.75], [-9.79, 4.86, 17.96], [0.0, 5.91, 18.29], [0.0, 2.35, 19.22], [-9.79, 5.32, 20.16], [0.0, 6.36, 20.49], [-9.79, 3.68, 21.69], [0.0, 4.73, 22.02], [0.0, 1.23, 22.78], [-9.79, 4.19, 23.84], [-0.0, 5.12, 24.29], [-9.68, 2.47, 25.25], [0.06, 3.4, 25.74], [-11.69, 0.17, 26.38], [-9.43, 2.78, 27.4], [0.34, 3.08, 27.96], [-9.38, 4.45, 50.39], [-7.42, 3.86, 50.6], [-6.4, 5.32, 49.83], [-4.5, 4.75, 49.66], [-7.2, 5.57, 47.97], [-9.08, 6.14, 47.82], [-4.79, 3.06, 47.02], [-6.9, 3.7, 46.97], [-9.58, 4.51, 44.94], [-7.46, 3.87, 44.87], [-6.4, 5.33, 44.0], [-4.5, 4.75, 43.92], [-7.2, 5.57, 42.23], [-9.1, 6.14, 42.15], [-4.77, 3.05, 41.28], [-6.88, 3.7, 41.21], [-9.58, 4.51, 39.19], [-7.46, 3.87, 39.12], [-6.4, 5.33, 38.25], [-4.5, 4.75, 38.17], [-7.2, 5.57, 36.48], [-9.1, 6.14, 36.4], [-4.77, 3.05, 35.53], [-6.88, 3.7, 35.46], [-9.55, 4.53, 33.44], [-7.47, 3.85, 33.34], [-6.44, 5.34, 32.48], [-4.55, 4.76, 32.58], [-7.23, 5.52, 30.57], [-9.2, 6.2, 30.5], [-4.47, 3.02, 29.98], [-6.51, 3.51, 29.99], [-3.01, 6.08, 50.39], [-1.06, 5.49, 50.6], [-1.99, 0.44, 49.83], [1.87, 6.38, 49.66], [-2.8, 0.68, 47.97], [-4.68, 1.25, 47.82], [-10.17, 4.69, 47.02], [-0.54, 5.33, 46.97], [-3.21, 6.14, 44.94], [-1.1, 5.5, 44.87], [-2.0, 0.44, 44.0], [1.86, 6.38, 43.92], [-2.79, 0.68, 42.23], [-4.69, 1.25, 42.15], [-10.16, 4.68, 41.28], [-0.52, 5.33, 41.21], [-3.21, 6.14, 39.19], [-1.1, 5.5, 39.12], [-2.0, 0.44, 38.25], [1.86, 6.38, 38.17], [-2.79, 0.68, 36.48], [-4.69, 1.25, 36.4], [-10.16, 4.68, 35.53], [-0.52, 5.33, 35.46], [-3.2, 6.15, 33.48], [-1.09, 5.51, 33.41], [-1.96, 0.42, 32.55], [1.87, 6.36, 32.37], [-2.82, 0.64, 30.83], [-4.71, 1.14, 30.64], [-10.21, 4.65, 29.59], [-0.57, 5.47, 29.64], [-10.36, 1.19, 50.39], [-8.4, 0.6, 50.6], [-7.38, 2.07, 49.83], [-5.48, 1.49, 49.66], [-8.18, 2.31, 47.97], [-10.06, 2.88, 47.82], [-3.81, 6.32, 47.02], [-7.88, 0.44, 46.97], [-10.56, 1.25, 44.94], [-8.44, 0.61, 44.87], [-7.38, 2.07, 44.0], [-5.48, 1.49, 43.92], [-8.18, 2.31, 42.23], [-10.07, 2.88, 42.15], [-3.79, 6.31, 41.28], [-7.86, 0.44, 41.21], [-10.56, 1.25, 39.19], [-8.44, 0.61, 39.12], [-7.38, 2.07, 38.25], [-5.48, 1.49, 38.17], [-8.18, 2.31, 36.48], [-10.07, 2.88, 36.4], [-3.79, 6.31, 35.53], [-7.86, 0.44, 35.46], [-10.59, 1.25, 33.43], [-8.49, 0.6, 33.36], [-7.41, 2.02, 32.5], [-5.51, 1.47, 32.43], [-8.15, 2.26, 30.66], [-10.09, 2.9, 30.64], [-3.8, 6.17, 29.84], [-7.79, 0.39, 29.6], [-3.99, 2.82, 50.39], [-2.04, 2.23, 50.6], [-1.01, 3.7, 49.83], [0.89, 3.12, 49.66], [-1.82, 3.94, 47.97], [-3.7, 4.51, 47.82], [-11.15, 1.43, 47.02], [-1.52, 2.07, 46.97], [-4.19, 2.88, 44.94], [-2.08, 2.24, 44.87], [-1.02, 3.7, 44.0], [0.88, 3.12, 43.92], [-1.81, 3.94, 42.23], [-3.71, 4.51, 42.15], [-11.14, 1.42, 41.28], [-1.5, 2.07, 41.21], [-4.19, 2.88, 39.19], [-2.08, 2.24, 39.12], [-1.02, 3.7, 38.25], [0.88, 3.12, 38.17], [-1.81, 3.94, 36.48], [-3.71, 4.51, 36.4], [-11.14, 1.42, 35.53], [-1.5, 2.07, 35.46], [-4.2, 2.84, 33.45], [-2.06, 2.25, 33.37], [-0.94, 3.73, 32.53], [0.93, 3.14, 32.44], [-1.74, 4.05, 30.8], [-3.63, 4.56, 30.91], [0.45, 1.55, 29.78], [-1.73, 2.12, 29.87]], "largest_force_eV_per_A": 0.019}, "notes_on_the_results": {"warnings": ["In r²SCAN's narrower gaps the two crystals' bands overlap, so charge that passes between them may make the offsets too small."]}, "run_times": ["structure search with the learned potential PET-MAD and D3 (218 atoms): 603 s on 16 vCPUs (AMD EPYC).", "r²SCAN+rVV10 potentials and edges of a bulk crystal in our DFT code, 2 runs (5 to 8 atoms): 4 to 7 s each on 16 vCPUs (AMD EPYC).", "HSE06 band edges of a bulk crystal in our DFT code (5 atoms): 41 s on 16 vCPUs (AMD EPYC).", "HSE06 band edges of a bulk crystal in our DFT code (8 atoms): 22 s on 16 vCPUs (AMD EPYC).", "r²SCAN+rVV10 relaxation of a slab in our DFT code, 5 runs (90 to 218 atoms): 118 to 1,927 s each on 16 vCPUs (AMD EPYC).", "r²SCAN+rVV10 single point of a slab in our DFT code, 5 runs (90 to 218 atoms): 83 to 325 s each on 16 vCPUs (AMD EPYC, Intel Xeon)."]}